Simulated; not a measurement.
{"formula": "V2Se9", "space_group": "C2/c", "property": "orbital make-up of the electronic states", "method": {"name": "r²SCAN+rVV10, with Löwdin's projections of the states", "program": "our DFT code", "known_error": "In our tests on 61 crystals, our DFT code and VASP agreed within 0.05 eV on a centre and 1 point on a share nine times in ten, but another choice of orbitals often changes a share by 10 to 60% of itself, and typically moves a centre by 0.1 eV, or by 0.3 for an early metal's d and 0.7 for a metal's p."}, "notes": ["Our DFT code projects the states on free atoms' orbitals, made orthogonal by Löwdin's method, and our own script averages over energy, so counts and shares are approximate.", "A shell's centre is the mean energy of the middle 80% of its filled states, over all its element's atoms, and its marks are the means around their 10% and 90% points. Its count includes its share of the bonds, so a formally empty shell has one too.", "Energies are from the valence-band top, and states are counted down to −17 eV. A shell may have gaps between its marks, so its centre is a mean and needn't be a level. Weight in a distant band can pull a mark far out, and the centre too.", "The shares of the highest filled and the lowest empty state are means over any states that are degenerate with them. Those within 0.3 eV can differ, since a flatter band nearby can outweigh that state.", "The rest of the states lies in shells that aren't named, such as most elements' outer s, or in no orbital, as between the atoms. Most metals' empty p shells aren't projected on, so their neighbours' counts and shares take in part of that weight.", "These states are calculated without spin–orbit coupling, which would split Se 4p.", "The remaining notes are on the crystal's structure and ground state.", "Without a U, the gap in r²SCAN+rVV10 of a compound with moments on an open d shell can be several times too narrow.", "r²SCAN+rVV10 can choose the wrong magnetic order, or give one to a crystal that really has none."], "values": {"filled_shells": {"V 3d": {"electrons_per_atom": 3.9, "centre_eV": -1.77, "lower_mark_eV": -5.6, "upper_mark_eV": -0.2}, "Se 4p": {"electrons_per_atom": 4.2, "centre_eV": -3.23, "lower_mark_eV": -6.3, "upper_mark_eV": -1.0}}, "shares_within_0.3_eV_of_the_valence_band_top_percent": {"V 3d": 67, "Se 4p": 31, "the rest": 2}, "shares_within_0.3_eV_of_the_conduction_band_bottom_percent": {"Se 4p": 64, "V 3d": 29, "the rest": 7}, "shares_of_the_highest_filled_state_percent": {"V 3d": 59, "Se 4p": 39, "the rest": 2}, "shares_of_the_lowest_empty_state_percent": {"Se 4p": 71, "V 3d": 22, "the rest": 8}}, "structure": {"cell": {"a": 10.705, "b": 12.461, "c": 8.146, "beta": 94.73}, "sites": [["V", "8f", 0.126, 0.2328, 0.4117], ["Se", "4e", 0, 0.0852, 0.25], ["Se", "8f", 0.0599, 0.1512, 0.9609], ["Se", "8f", 0.1011, 0.3109, 0.1093], ["Se", "8f", 0.1658, 0.341, 0.676], ["Se", "8f", 0.2396, 0.4139, 0.4441]], "relaxed_in": "r²SCAN+rVV10", "starting_structure": "a guess, made by putting other elements into another crystal's structure, and relaxing or resizing it with learned potentials"}, "ground_state": {"method": "r²SCAN+rVV10", "program": "our DFT code", "energy_above_hull_meV_per_atom": 0, "magnetic_order": "antiferromagnetic"}, "notes_on_the_results": {"notes": ["The remaining notes are on the crystal's structure and ground state.", "The crystal's relaxation began in space group P-1 with 22 atoms in the primitive cell, and ended within 0.03 Å of the higher symmetry of space group C2/c."]}, "run_times": {"this_property": ["Our DFT code, r²SCAN+rVV10 single point with density of states (44 atoms, 36 k-points, 210-point k-mesh for the density of states, spin-polarised): 14 min on 16 vCPUs (AMD EPYC)."]}}